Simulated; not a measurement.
{"property": "how strain changes a point defect's energies", "host": "4H-SiC", "formula": "SiC", "defect": "Be on a site of Si paired with S on a site of C", "symbol": "Be_Si–S_C", "method": "Plane-wave PAW DFT, in a supercell of 400 sites with one k-point at Γ, Gaussian smearing of 0.01 eV and no symmetry, at 0 K and without vibrations, dispersion or spin–orbit coupling. Each charge starts from its own lowest site, structure and spin, which a search of many sites, rebonded shapes and random moves had found in r²SCAN and HSE06, without strain and with an older build. HSE06 relaxed the atoms to 0.005 eV/Å without strain, and to 0.01 at each strain of the series. DD-r²SCAN, r²SCAN and HSEsol each moved the atoms again, without strain. Each method has its own lattice and elastic constants, and its cutoff's middle is 390 eV in HSE06, 450 eV in DD-r²SCAN, 450 eV in r²SCAN and 570 eV in HSEsol. DD-r²SCAN is a dielectric-dependent global hybrid on r²SCAN, whose 15.1% of exact exchange is the inverse of r²SCAN's optical permittivity. G₀W₀ gives only the slope of the host's gap, on r²SCAN's orbitals and lattice and among 6×6×2 k-points. Each relaxed cell was searched for lower electronic states, with an open shell's net spin held. A strained one starts from the unstrained structure and magnetic order, so another form may come lower under strain. Dipoles come from the stress less the perfect supercell's, averaged over the defect's own symmetry. Charged formation energies have Kumagai and Oba's correction, with r²SCAN's static permittivity and its slope in the strain. Their dipoles take the band edge's own slope, in place of the program's estimated offset.", "known_error": "Against measurements, and as a share of their mean size, HSE06 missed the volumes of 12 dopants in Si, Ge, GaAs and diamond by 20% on average, the pressure shifts of 16 levels in Si, Ge, GaAs and InP by 19%, and the traceless dipoles of 6 defects in Si and diamond by 26%, with every clear sign right. Most of those levels' shifts are largely the band's own. No other host was checked, and so no oxide or nitride.", "definitions": "Strain and stress are positive in tension. The conventional cell's a lies along x and its b in the plane of x and y, and tensors are listed as xx, yy, zz, yz, xz and xy. The elastic dipole is minus the formation energy's slope in the strain, with the atoms' chemical potentials fixed. The relaxation volume is that energy's slope in the pressure, where 1 Å³ is 6.24 meV/GPa. It's the crystal's change of volume at a fixed number of sites. An atom's listed neighbours are only its nearest, and may leave out bonds that are over about a tenth longer. A charged defect's values depend on where its electrons go, and have the Fermi level tied to the valence band's top unless they name the conduction band. Where a strain splits either edge, dipoles and slopes take its mean, while the series takes the highest valence state and the lowest conduction one. Under biaxial strain the crystal is a film on the named plane with a free face, and under uniaxial stress a bar along the named direction with free sides, both by linear elasticity. Slopes are for the printed orientation under each equivalent plane or direction. The series takes at each sign the one that lowers the energy most, as if the defect could turn. Each charge is oriented and turned by itself, so the difference of two charges' printed slopes needn't be a level's. The values hold only for the printed form and its copies under the host's symmetry. Any form on an unlike site or along an unlike bond (basal instead of along c, or the reverse) wasn't strained, though it can lie close in energy and have slopes of the other sign.", "notes": ["r²SCAN has no value for the charge +1, since its spin was shared out differently."], "host_crystal": {"space_group": "P6_3mc", "a_b_c_Å": {"HSE06": [3.073, 3.073, 10.056], "DD-r²SCAN": [3.069, 3.069, 10.048], "r²SCAN": [3.078, 3.078, 10.077], "HSEsol": [3.062, 3.062, 10.021]}, "volume_per_atom_Å3": {"HSE06": 10.28, "DD-r²SCAN": 10.25, "r²SCAN": 10.33, "HSEsol": 10.17}, "bulk_modulus_GPa": {"HSE06": 233, "DD-r²SCAN": 235, "r²SCAN": 227, "HSEsol": 238}, "elastic_constants_in_HSE06_GPa": {"C11": 528, "C12": 115, "C13": 58, "C33": 577, "C44": 171, "C66": 207}, "band_gap_eV": {"HSE06": 3.15, "DD-r²SCAN": 3.51, "r²SCAN": 2.61, "HSEsol": 3.09}, "gap_under_pressure_meV_per_GPa": {"HSE06": 2.4, "DD-r²SCAN": 3.0, "r²SCAN": 2.2, "HSEsol": 2.3, "G₀W₀": 4.4}, "dipole_to_add_per_unit_charge_for_the_conduction_band_in_HSE06_eV": [-2.6, -2.6, 6.7, 0.0, 0.0, 0.0]}, "states": [{"charge": 1, "net_spin_μB": 1, "structure_in_HSE06": {"point_group_within_0.04_Å": "1", "in_words": "One Be has 2 C at 1.76 to 1.77 Å, 1 C at 2.06 Å and 1 S at 2.08 Å, and lies 0.33 Å from a site of Si, which in the perfect crystal has 4 neighbours at a mean 1.89 Å. One S has 1 Be at 2.08 Å and 3 Si at 2.17 to 2.18 Å, and lies on a site of C, which in the perfect crystal has 4 neighbours at a mean 1.88 Å. The largest moments, in μB, are 0.37 on C.", "nearest_atoms_Å": ["S -0.86 0.42 -0.40", "Be 0.86 -0.42 0.40", "C 2.16 0.48 -0.41", "C 0.60 -0.41 2.15", "C 0.59 -2.29 -0.44", "Si -2.68 -0.51 0.31", "Si -0.95 0.49 -2.58", "Si -0.94 2.48 0.31"]}, "Bader_charges_and_volumes_in_HSE06": "Be +1.65 e and 1.9 Å³; S -1.62 e and 20.3 Å³; the perfect host's C -2.87 e and 16.3 Å³; the perfect host's Si +2.87 e and 4.3 Å³", "elastic_dipole_eV": {"HSE06": [13.2, 8.4, 9.5, -0.6, -0.3, 0.4], "DD-r²SCAN": [13.6, 9.2, 10.0, -0.5, -0.3, 0.7], "HSEsol": [13.2, 7.9, 9.4, -0.8, -0.4, 0.0]}, "relaxation_volume_Å3": {"HSE06": 7.2, "DD-r²SCAN": 7.5, "HSEsol": 6.8}, "relaxation_volume_with_the_Fermi_level_at_the_conduction_band_Å3": {"HSE06": 7.5, "DD-r²SCAN": 7.9, "HSEsol": 7.2}, "slopes_of_the_formation_energy": {"meV_per_%_of_biaxial_strain": {"(0 0 1)": {"HSE06": -198, "DD-r²SCAN": -210, "HSEsol": -191}}, "meV_per_%_of_strain_under_uniaxial_stress": {"[1 0 0]": {"HSE06": -107, "DD-r²SCAN": -110, "HSEsol": -108}, "[1 1 0]": {"HSE06": -67, "DD-r²SCAN": -78, "HSEsol": -59}, "[0 1 0]": {"HSE06": -60, "DD-r²SCAN": -63, "HSEsol": -59}}}}, {"charge": 0, "net_spin_μB": 0, "structure_in_HSE06": {"point_group_within_0.1_Å": "m", "in_words": "One Be has 3 C at 1.82 to 1.83 Å and 1 S at 2.11 Å, and lies 0.33 Å from a site of Si, which in the perfect crystal has 4 neighbours at a mean 1.89 Å. One S has 1 Be at 2.11 Å and 3 Si at 2.16 to 2.17 Å, and lies on a site of C, which in the perfect crystal has 4 neighbours at a mean 1.88 Å.", "nearest_atoms_Å": ["Be 0.00 -0.99 0.37", "S 0.00 0.99 -0.36", "C -1.55 -1.59 -0.37", "C 1.55 -1.59 -0.37", "C 0.00 -0.69 2.17", "Si -1.73 2.08 0.33", "Si 1.73 2.08 0.33", "Si 0.00 1.09 -2.53"]}, "Bader_charges_and_volumes_in_HSE06": "Be +1.65 e and 1.8 Å³; S -1.62 e and 20.1 Å³", "elastic_dipole_eV": {"HSE06": [9.9, 9.1, 9.6, 0.3, 0.0, 0.0], "DD-r²SCAN": [10.3, 9.4, 10.0, 0.4, 0.0, 0.0], "r²SCAN": [10.0, 9.1, 9.7, 0.4, 0.0, 0.0], "HSEsol": [9.8, 9.1, 9.5, 0.3, 0.0, 0.0]}, "relaxation_volume_Å3": {"HSE06": 6.6, "DD-r²SCAN": 6.8, "r²SCAN": 6.8, "HSEsol": 6.4}, "slopes_of_the_formation_energy": {"meV_per_%_of_biaxial_strain": {"(0 0 1)": {"HSE06": -171, "DD-r²SCAN": -179, "r²SCAN": -174, "HSEsol": -170}}, "meV_per_%_of_strain_under_uniaxial_stress": {"[1 0 0]": {"HSE06": -73, "DD-r²SCAN": -77, "r²SCAN": -75, "HSEsol": -71}, "[1 1 0], [0 1 0]": {"HSE06": -65, "DD-r²SCAN": -69, "r²SCAN": -67, "HSEsol": -64}}}}], "levels": [{"transition": "(+1/0)", "above_the_valence_band_eV": {"HSE06": 0.09, "DD-r²SCAN": 0.25, "HSEsol": 0.07}, "growth_of_its_distance_from_the_valence_band_meV_per_GPa": {"HSE06": -4, "DD-r²SCAN": -4, "HSEsol": -3}, "growth_of_its_distance_from_the_conduction_band_meV_per_GPa": {"HSE06": 6, "DD-r²SCAN": 7, "HSEsol": 5}}], "agreement_of_the_methods": "Each of the defect's volumes and slopes has 3 to 4 methods. Of the 12 that aren't close to zero, they agree on every sign, and their range is a median 8% of the largest size. They agree on the order of the charges' volumes.", "series_in_HSE06": {"hydrostatic_pressure": {"volume_change_%": [-1.5, 0.0, 1.5], "pressure_GPa": [3.6, 0.0, -3.38], "band_gap_eV": [3.154, 3.146, 3.137], "charge_+1": {"change_in_formation_energy_meV": [154, 0, -157], "the_same_at_the_conduction_band_meV": [163, 0, -166], "mean_distance_from_Be_to_its_2_nearest_C_Å": [1.761, 1.767, 1.773], "mean_distance_from_S_to_its_1_nearest_Be_Å": [2.071, 2.084, 2.096]}, "charge_0": {"change_in_formation_energy_meV": [143, 0, -143], "mean_distance_from_Be_to_its_3_nearest_C_Å": [1.814, 1.826, 1.838], "mean_distance_from_S_to_its_1_nearest_Be_Å": [2.096, 2.112, 2.129]}, "(+1/0)_above_the_valence_band_eV": [0.081, 0.093, 0.107]}, "biaxial_strain_on_(0 0 1)": {"strain_%": [-2.0, -1.0, 0.0, 1.0, 2.0], "stress_GPa": [-13.71, -6.58, 0.0, 6.06, 11.62], "volume_change_per_unit_strain": 1.8, "band_gap_eV": [2.986, 3.073, 3.146, 3.145, 3.042], "rise_of_the_valence_top_beyond_its_mean_slope_meV": [14, 3, 0, 62, 158], "charge_+1": {"change_in_formation_energy_meV": [372, 192, 0, -144, -270], "the_same_at_the_conduction_band_meV": [212, 119, 0, -145, -374], "mean_distance_from_Be_to_its_2_nearest_C_Å": [1.768, 1.766, 1.767, 1.768, 1.77], "mean_distance_from_S_to_its_1_nearest_Be_Å": [2.046, 2.066, 2.084, 2.104, 2.122]}, "charge_0": {"change_in_formation_energy_meV": [334, 169, 0, -173, -350], "mean_distance_from_Be_to_its_3_nearest_C_Å": [1.802, 1.814, 1.826, 1.838, 1.85], "mean_distance_from_S_to_its_1_nearest_Be_Å": [2.061, 2.086, 2.112, 2.139, 2.167]}, "(+1/0)_above_the_valence_band_eV": [0.055, 0.07, 0.093, 0.064, 0.013]}, "uniaxial_stress_along_[1 0 0]_unless_another_is_named": {"strain_%": [-1.0, 0.0, 1.0], "stress_GPa": [-5.12, 0.0, 4.87], "volume_change_per_unit_strain": 0.71, "band_gap_eV": [3.04, 3.146, 3.068], "rise_of_the_valence_top_beyond_its_mean_slope_meV": [55, 0, 50], "charge_+1": {"direction": ["[0 1 0]", null, "[1 0 0]"], "change_in_formation_energy_meV": [106, 0, -59], "the_same_at_the_conduction_band_meV": [0, 0, -137], "mean_distance_from_Be_to_its_2_nearest_C_Å": [1.765, 1.767, 1.77], "mean_distance_from_S_to_its_1_nearest_Be_Å": [2.076, 2.084, 2.1]}, "charge_0": {"direction": ["[1 1 0]", null, "[1 0 0]"], "change_in_formation_energy_meV": [64, 0, -75], "mean_distance_from_Be_to_its_3_nearest_C_Å": [1.823, 1.826, 1.835], "mean_distance_from_S_to_its_1_nearest_Be_Å": [2.097, 2.112, 2.112]}, "(+1/0)_above_the_valence_band_eV": [0.051, 0.093, 0.077]}}, "run_times": ["HSE06 relaxation and search for lower states of the perfect supercell, in the DFT code (400 atoms): 36 s on one H200.", "HSE06 relaxation and search for lower states, in the DFT code, 2 runs (400 atoms): 33 to 42 s each on one H100.", "HSE06 relaxations and searches for lower states under strain of the perfect supercell, in the DFT code, 4 runs (400 atoms): 63 to 113 s each on one H200.", "HSE06 relaxations and searches for lower states under strain, in the DFT code, 2 runs (400 atoms): 212 to 228 s each on one H100.", "HSE06 relaxations and searches for lower states under strain of the perfect supercell, in the DFT code (400 atoms): 61 s on one H100.", "DD-r²SCAN relaxation and search for lower states of the perfect supercell, in the DFT code (400 atoms): 45 s on one H100.", "DD-r²SCAN relaxation and search for lower states, in the DFT code, 2 runs (400 atoms): 46 to 47 s each on one H100.", "r²SCAN relaxation and search for lower states of the perfect supercell, in the DFT code (400 atoms): 122 s on 16 vCPUs (AMD EPYC).", "r²SCAN relaxation and search for lower states, in the DFT code, 2 runs (400 atoms): 220 to 465 s each on 16 vCPUs (AMD EPYC 9755, Intel Xeon 6975P-C).", "HSEsol relaxation and search for lower states of the perfect supercell, in the DFT code (400 atoms): 53 s on one H100.", "HSEsol relaxation and search for lower states, in the DFT code, 2 runs (400 atoms): 56 to 81 s each on one H100."]}